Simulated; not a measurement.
{"material": "Pbcn Mo₂C(010) on Pm-3m Na₃OCl(100)", "family": "metals on semiconductors and insulators", "design": {"substrate": "Na3OCl", "film": "Mo2C", "fit": 1}, "method": "One abrupt interface between two stoichiometric slabs in vacuum, at 0 K, with the film strained to the substrate. Indices are on the axes of each space group's standard setting. Each crystal was relaxed beforehand in r²SCAN+rVV10 in VASP. The learned potential PET-MAD ranked its faces and endings, and with D3 chose the arrangement, and but for magnetic metals and some other magnets set the film's thinning and inner displacements and each slab's far face, which DFT holds as they are. r²SCAN+rVV10 in our DFT code (PAW, 480 eV, dipole correction) relaxed up to 6 Å on each side of the interface, and the same atoms of each slab alone, for up to three pairs of endings. The values are those of the pair with the highest work of separation less the cost of its two cuts, which is the potential's less what the bare slabs gain in DFT. Band edges are those of the unstrained bulk crystals in HSE06, plus any spin–orbit shift from r²SCAN in VASP, lined up by the atoms' potentials in each slab's middle, and followed to the interface along any field there.", "check_against_measurements": {"summary": "The barriers were compared with published measurements on 249 pairs, whatever face was measured and with a pair's two barriers related by its measured gap, and were 0.45 eV off for electrons and 0.53 for holes (root mean square), with the largest misses on wide gaps. Their differences between two substrates under one metal beat predicting none, though for electrons only narrowly without the gaps of over 5 eV, but those between two metals on one substrate didn't: they were 0.44 eV off against 0.38, though 70% of those measured at 0.2 eV or more had the right sign. The works were compared with those of 62 pairs, mostly from liquid drops on ceramics or glass and then raised by 28% (the median by which the solid metals' calculated surface energies exceed their liquids' measured surface tensions), and were 0.76 J/m² too high on average, most of all on nitrides, SiC and diamond, and their differences were worse than predicting none (1.04 against 0.54 J/m²). The dipole is unchecked. Where two metals' barriers were calculated to differ by 0.65 eV or more, the measured difference was typically a third of that, so a ranking of metals is the calculation's, and may not hold in real contacts. The 25 electron barriers that were calculated at 0.6 eV or less, with 1.5 eV or more for holes, were 0.5 eV too low on average. About a fifth of the library was added after this comparison: most of its magnets, ordered alloys and semimetals, every crystal of over 24 atoms, and those with Pr, Nd or a noble gas. Eleven electron barriers with those metals, seven of them Cr's, were then 0.77 eV off, or 0.43 without Cr on BN, which was 2.2 eV too low. Three more were stopped unfinished.", "properties": {"electron barrier": {"bar": "missed, with an error in a change of substrate of 0.63 eV, against a bar of 0.40 and 1.31 for predicting no change", "least_change_taken_as_resolved": "0.65 eV"}, "hole barrier": {"bar": "missed, with an error in a change of substrate of 0.80 eV, against a bar of 0.40 and 1.71 for predicting no change", "least_change_taken_as_resolved": "0.8 eV"}}, "failed": {"a barrier's change between two metals on one substrate": "an error of 0.44 eV, against a bar of 0.40 and 0.38 for predicting no change", "work of separation": "an error in a change of 1.04 J/m², against a bar of 0.45 and 0.54 for predicting no change"}}, "known_limit": "Against measurements of liquid metals on crystals with a gap, this method's works of separation did worse than predicting no change. They are those of ideal, clean faces, and can be many times the measured ones, above all on diamond, SiC and nitrides.", "warnings": ["Nothing tests how far the two crystals would react in time, or whether this interface could be grown. Other faces, endings or oxygen contents can give very different values."], "caution": "Some of these results are doubtful; see the notes after them.", "substrate": {"formula": "Na3OCl", "space_group": "Pm-3m", "lattice_lengths_A": [4.433, 4.433, 4.433], "face": "(100)", "cells_in_the_ending": 1, "outer_planes_before_relaxing": "Na₂O, NaCl at 2.2 Å", "on_the_relaxed_bare_face": "each element's outermost atom lies at a depth of 0.0 Å for Na, 0.1 Å for O and 2.2 Å for Cl", "hse06_gap_eV": 3.66, "r2scan_rvv10_gap_without_spin_orbit_coupling_eV": 2.75, "spin_orbit_coupling_included": false, "bare_ionisation_energy_eV": 5.37, "bare_electron_affinity_eV": 1.71}, "film": {"formula": "Mo2C", "space_group": "Pbcn", "lattice_lengths_A": [4.721, 6.046, 5.207], "face": "(010)", "cells_in_the_ending": 1, "outer_planes_before_relaxing": "Mo₂C, Mo₂C at 1.5 Å", "on_the_relaxed_bare_face": "each element's outermost atom lies at a depth of 0.0 Å for C and 0.2 Å for Mo", "note": "The lattice lengths are the unstrained crystal's, and the bare levels the strained film's.", "bare_work_function_eV": 4.29}, "fit": "4 cells of Mo₂C(010) on 5 of Na₃OCl(100), with [001] along [012], in 98.2 Å² and 221 atoms; the film is strained by +5.0% and −4.8% in the plane and −0.2% along its normal", "values": {"electron_barrier_eV": 0.25, "hole_barrier_eV": 3.41, "work_of_separation_J_per_m2": 2.07, "shortest_distance_across_A": 1.95, "interface_dipole_eV": 2.33}, "standard_errors": {"work_of_separation_J_per_m2": 0.09, "electron_barrier_eV": 0.06, "hole_barrier_eV": 0.06, "interface_dipole_eV": 0.01, "shortest_distance_across_A": 0.01}, "definitions": {"electron_barrier_eV": "The substrate's conduction edge less the Fermi level.", "hole_barrier_eV": "The Fermi level less the substrate's valence edge.", "work_of_separation_J_per_m2": "The energy to part the interface into two relaxed slabs, with the film still strained.", "shortest_distance_across_A": "The shortest distance between an atom of the substrate and one of the film.", "interface_dipole_eV": "How far joining raises the film's levels against the substrate's, from where a common vacuum level puts them.", "standard_errors": "Rough allowances for tied endings, a field in a slab, charge in r²SCAN's bands or a semimetal's gap on the k-mesh. They aren't statistical, and leave out the method's own error."}, "search": ["the learned potential PET-MAD, with D3's dispersion, relaxed 64 placings of 4 pairs of endings, and has a work of separation of 2.16 J/m² for this one", "Na₃OCl ends, before relaxing and in one cell of its face, in Na₂O, NaCl at 2.2 Å", "Mo₂C ends, before relaxing and in one cell of its face, in Mo₂C, Mo₂C at 1.5 Å"], "other_endings": ["in the same DFT with Mo₂C ending in another arrangement of the same planes, which ranks 0.23 J/m² behind: electron barrier 0.13 eV, hole barrier 3.53 eV, dipole +2.31 eV and work of separation 1.89 J/m², with a bare work function of 4.14 eV for Mo₂C and Mo–O nearest across (its joined cell's furthest atom, of Na, moved 1.67 Å; less sure, for charge in r²SCAN's own bands, a rearranged joined cell and the start of a reaction or of mixing)", "in the same DFT with Na₃OCl ending in NaCl, Na₂O at 2.2 Å and Mo₂C ending in another arrangement of the same planes, which ranks 1.20 J/m² behind: electron barrier 0.99 eV, hole barrier 2.67 eV, dipole +2.26 eV and work of separation 0.91 J/m², with a bare ionisation energy of 4.55 eV for Na₃OCl, a bare work function of 4.14 eV for Mo₂C and C–Na nearest across (its joined cell's furthest atom, of Cl, moved 1.04 Å)", "another pair of endings ties with the first, in this ranking or in the potential's alone, so its values could have come first"], "bonding": "shortest distance across 1.95 Å (Mo–O, the film's atom first); contacts within 1.17 times their covalent radii and 0.7 Å of both atoms' shortest: Mo–O 5.1 per nm² at 1.95–2.00 Å, C–Na 8.1 per nm² at 2.45–2.79 Å, Mo–Na 9.2 per nm² at 2.92–3.20 Å", "structure": {"cell_A": [[4.433, 8.865, 0.0], [-8.865, 4.433, 0.0], [0.0, 0.0, 46.08]], "symbols": "Na Cl Na Na O Na Cl Na Na O Na Cl Na Na O Na Cl Na Na O Na Cl Na Na O Na Cl Na Na O Na Cl Na Na O Na Cl Na Na O Na Cl Na Na O Na Cl Na Na O Na Cl Na Na O Na Cl Na Na O Na Cl Na Na O Na Cl Na Na O Na Cl Na Na O Na Cl Na Na O Na Cl Na Na O Na Cl Na Na O Na Cl Na Na O Na Cl Na Na O Na Cl Na Na O Na Cl Na Na O Na Cl Na Na O Na Cl Na Na O Na Cl Na Na O Mo Mo C C Mo Mo Mo Mo C C Mo Mo Mo Mo C C Mo Mo Mo Mo C C Mo Mo Mo Mo C C Mo Mo Mo Mo C C Mo Mo Mo Mo C C Mo Mo Mo Mo C C Mo Mo Mo Mo C C Mo Mo Mo Mo C C Mo Mo Mo Mo C C Mo Mo Mo Mo C C Mo Mo Mo Mo C C Mo Mo Mo Mo C C Mo Mo Mo Mo C C Mo Mo Mo Mo C C Mo Mo", "substrate_atoms": 125, "positions_from_the_learned_potential_A": [[-2.22, 6.65, 6.77], [-4.44, 4.43, 6.88], [-4.43, 6.65, 8.97], [-2.23, 4.43, 8.97], [-2.22, 6.65, 8.95], [-2.22, 6.64, 11.17], [-4.44, 4.44, 11.18], [-4.43, 6.65, 13.38], [-2.22, 4.43, 13.38], [-2.22, 6.65, 13.38], [-2.22, 6.65, 15.6], [-4.43, 4.43, 15.6], [-4.43, 6.65, 17.82], [-2.22, 4.43, 17.82], [-2.22, 6.65, 17.82], [-2.22, 6.65, 20.03], [-4.43, 4.43, 20.03], [-4.43, 6.65, 22.25], [-2.22, 4.43, 22.25], [-2.22, 6.65, 22.25], [-1.63, 6.79, 24.49], [-4.73, 4.29, 24.3], [-5.15, 6.05, 26.33], [-2.02, 4.99, 27.04], [-0.95, 7.04, 26.83], [-2.22, 11.08, 6.77], [-4.44, 8.87, 6.88], [-4.43, 11.09, 8.97], [-2.23, 8.87, 8.97], [-2.22, 11.08, 8.95], [-2.22, 11.08, 11.17], [-4.44, 8.87, 11.18], [-4.43, 11.08, 13.38], [-2.22, 8.87, 13.38], [-2.22, 11.08, 13.38], [-2.22, 11.08, 15.6], [-4.43, 8.87, 15.6], [-4.43, 11.08, 17.82], [-2.22, 8.87, 17.82], [-2.22, 11.08, 17.82], [-2.22, 11.08, 20.03], [-4.43, 8.87, 20.03], [-4.43, 11.08, 22.25], [-2.22, 8.87, 22.25], [-2.22, 11.08, 22.25], [-1.9, 10.83, 24.5], [-5.09, 8.6, 24.98], [-4.02, 11.02, 26.81], [-2.96, 8.04, 26.84], [-1.81, 10.04, 26.77], [-6.65, 6.65, 6.77], [4.42, 8.87, 6.88], [-0.0, 2.22, 8.97], [-6.66, 4.43, 8.97], [-6.65, 6.65, 8.95], [-6.65, 6.64, 11.17], [-0.0, 0.01, 11.18], [-0.0, 2.22, 13.38], [-6.65, 4.43, 13.38], [-6.65, 6.65, 13.38], [-6.65, 6.65, 15.6], [0.0, 0.0, 15.6], [-0.0, 2.22, 17.82], [-6.65, 4.43, 17.82], [-6.65, 6.65, 17.82], [-6.65, 6.65, 20.03], [0.0, 0.0, 20.03], [-0.0, 2.22, 22.25], [-6.65, 4.43, 22.25], [-6.65, 6.65, 22.25], [-6.97, 6.47, 24.41], [-0.08, 0.12, 24.31], [-0.42, 2.72, 26.21], [-4.97, 3.1, 26.93], [-7.4, 6.07, 27.0], [2.22, 6.65, 6.77], [-0.01, 4.43, 6.88], [-0.0, 6.65, 8.97], [2.2, 4.43, 8.97], [2.22, 6.65, 8.95], [2.21, 6.64, 11.17], [-0.0, 4.44, 11.18], [-0.0, 6.65, 13.38], [2.22, 4.43, 13.38], [2.22, 6.65, 13.38], [2.22, 6.65, 15.6], [-0.0, 4.43, 15.6], [-0.0, 6.65, 17.82], [2.22, 4.43, 17.82], [2.22, 6.65, 17.82], [2.22, 6.65, 20.03], [-0.0, 4.43, 20.03], [-0.0, 6.65, 22.25], [2.22, 4.43, 22.25], [2.22, 6.65, 22.25], [2.5, 6.98, 24.47], [-0.05, 4.44, 24.29], [0.88, 5.84, 26.44], [-6.48, 8.21, 27.48], [2.62, 7.22, 26.83], [-2.22, 2.22, 6.77], [-0.01, 8.87, 6.88], [-4.43, 2.22, 8.97], [2.2, 8.87, 8.97], [-2.22, 2.22, 8.95], [-2.22, 2.21, 11.17], [-0.0, 8.87, 11.18], [0.0, 11.08, 13.38], [2.22, 8.87, 13.38], [-2.22, 2.22, 13.38], [-2.22, 2.22, 15.6], [-0.0, 8.87, 15.6], [0.0, 11.08, 17.82], [2.22, 8.87, 17.82], [-2.22, 2.22, 17.82], [-2.22, 2.22, 20.03], [-0.0, 8.87, 20.03], [0.0, 11.08, 22.25], [2.22, 8.87, 22.25], [-2.22, 2.22, 22.25], [-2.64, 2.3, 24.44], [0.12, 8.91, 24.06], [0.43, 9.17, 26.75], [-0.6, 0.33, 27.03], [-2.65, 2.6, 26.69], [-5.49, 3.16, 39.13], [-3.6, 11.5, 39.13], [-3.43, 9.55, 39.31], [-0.11, 10.66, 37.84], [-1.98, 9.74, 37.74], [-4.88, 9.35, 37.75], [-3.79, 11.57, 36.31], [-5.29, 3.09, 36.31], [-1.21, 8.44, 36.27], [-2.32, 11.76, 34.79], [-4.93, 9.38, 34.77], [-1.94, 9.72, 34.78], [-5.27, 3.06, 33.28], [-3.8, 11.59, 33.29], [-3.42, 9.55, 33.27], [-0.14, 10.63, 31.79], [-2.01, 9.72, 31.7], [-4.98, 9.45, 31.84], [-3.78, 11.7, 30.28], [-5.33, 3.06, 30.29], [-1.19, 8.46, 30.1], [-2.41, 11.96, 28.73], [-4.47, 9.29, 29.31], [-2.02, 9.96, 28.72], [-3.27, 7.6, 39.13], [-5.82, 7.07, 39.13], [-5.64, 5.11, 39.31], [-2.33, 6.22, 37.84], [-4.2, 5.31, 37.74], [-7.1, 4.92, 37.75], [-6.01, 7.14, 36.31], [-3.07, 7.52, 36.31], [-3.43, 4.0, 36.27], [-4.54, 7.33, 34.79], [-7.14, 4.94, 34.77], [-4.16, 5.29, 34.78], [-3.05, 7.5, 33.25], [-6.01, 7.15, 33.28], [-5.63, 5.1, 33.28], [-2.29, 6.2, 31.79], [-4.13, 5.25, 31.76], [-7.09, 4.92, 31.78], [-5.95, 7.13, 30.41], [-2.95, 7.45, 30.25], [-3.37, 3.88, 30.16], [-4.52, 7.35, 28.7], [-6.95, 5.08, 28.68], [-4.38, 5.38, 29.06], [-1.05, 0.95, 39.13], [0.83, 9.28, 39.13], [1.01, 7.33, 39.31], [-4.54, 12.87, 37.84], [2.45, 7.53, 37.74], [-0.45, 7.13, 37.75], [0.64, 9.36, 36.31], [-0.85, 0.87, 36.31], [-5.65, 10.65, 36.27], [2.11, 9.55, 34.79], [-0.49, 7.16, 34.77], [2.49, 7.5, 34.78], [-0.83, 0.86, 33.3], [0.6, 9.38, 33.28], [0.99, 7.34, 33.3], [-4.54, 12.88, 31.84], [2.46, 7.54, 31.8], [-0.45, 7.14, 31.74], [0.63, 9.35, 30.31], [-0.91, 0.82, 30.32], [-5.7, 10.75, 30.24], [2.08, 9.45, 28.81], [-0.44, 7.03, 28.72], [2.26, 7.47, 28.73], [1.16, 5.38, 39.13], [-1.39, 4.85, 39.13], [-1.21, 2.9, 39.31], [-6.76, 8.44, 37.84], [0.24, 3.09, 37.74], [-2.67, 2.7, 37.75], [-1.57, 4.92, 36.31], [1.36, 5.31, 36.31], [-7.86, 6.22, 36.27], [-0.11, 5.12, 34.79], [-2.71, 2.73, 34.77], [0.28, 3.07, 34.78], [1.36, 5.3, 33.29], [-1.58, 4.93, 33.28], [-1.22, 2.9, 33.27], [-6.79, 8.45, 31.81], [0.25, 3.06, 31.74], [-2.7, 2.68, 31.77], [-1.56, 4.92, 30.24], [1.32, 5.35, 30.32], [-7.81, 6.16, 30.23], [-0.0, 5.06, 28.65], [-2.5, 2.58, 28.65], [-0.01, 3.1, 29.07]], "relaxed_positions_A": [[-2.22, 6.65, 6.77], [-4.44, 4.43, 6.88], [-4.43, 6.65, 8.97], [-2.23, 4.43, 8.97], [-2.22, 6.65, 8.95], [-2.22, 6.64, 11.17], [-4.44, 4.44, 11.18], [-4.43, 6.65, 13.38], [-2.22, 4.43, 13.38], [-2.22, 6.65, 13.38], [-2.22, 6.65, 15.6], [-4.43, 4.43, 15.6], [-4.43, 6.65, 17.82], [-2.22, 4.43, 17.82], [-2.22, 6.65, 17.82], [-2.22, 6.65, 20.03], [-4.43, 4.43, 20.03], [-4.43, 6.65, 22.25], [-2.22, 4.43, 22.25], [-2.22, 6.65, 22.25], [-1.72, 6.79, 24.53], [-4.66, 4.27, 24.25], [-5.11, 6.0, 26.31], [-2.02, 5.07, 27.18], [-0.91, 7.09, 26.9], [-2.22, 11.08, 6.77], [-4.44, 8.87, 6.88], [-4.43, 11.09, 8.97], [-2.23, 8.87, 8.97], [-2.22, 11.08, 8.95], [-2.22, 11.08, 11.17], [-4.44, 8.87, 11.18], [-4.43, 11.08, 13.38], [-2.22, 8.87, 13.38], [-2.22, 11.08, 13.38], [-2.22, 11.08, 15.6], [-4.43, 8.87, 15.6], [-4.43, 11.08, 17.82], [-2.22, 8.87, 17.82], [-2.22, 11.08, 17.82], [-2.22, 11.08, 20.03], [-4.43, 8.87, 20.03], [-4.43, 11.08, 22.25], [-2.22, 8.87, 22.25], [-2.22, 11.08, 22.25], [-1.96, 10.82, 24.52], [-4.79, 8.63, 24.75], [-4.07, 10.96, 26.83], [-2.94, 8.02, 26.9], [-1.81, 10.05, 26.79], [-6.65, 6.65, 6.77], [4.42, 8.87, 6.88], [-0.0, 2.22, 8.97], [-6.66, 4.43, 8.97], [-6.65, 6.65, 8.95], [-6.65, 6.64, 11.17], [-0.0, 0.01, 11.18], [0.0, 2.22, 13.38], [-6.65, 4.43, 13.38], [-6.65, 6.65, 13.38], [-6.65, 6.65, 15.6], [0.0, 0.0, 15.6], [0.0, 2.22, 17.82], [-6.65, 4.43, 17.82], [-6.65, 6.65, 17.82], [-6.65, 6.65, 20.03], [0.0, 0.0, 20.03], [0.0, 2.22, 22.25], [-6.65, 4.43, 22.25], [-6.65, 6.65, 22.25], [-6.96, 6.47, 24.43], [-0.08, 0.1, 24.25], [-0.41, 2.79, 26.27], [-4.94, 3.1, 26.94], [-7.4, 5.98, 26.92], [2.22, 6.65, 6.77], [-0.01, 4.43, 6.88], [-0.0, 6.65, 8.97], [2.2, 4.43, 8.97], [2.22, 6.65, 8.95], [2.21, 6.64, 11.17], [-0.0, 4.44, 11.18], [0.0, 6.65, 13.38], [2.22, 4.43, 13.38], [2.22, 6.65, 13.38], [2.22, 6.65, 15.6], [0.0, 4.43, 15.6], [0.0, 6.65, 17.82], [2.22, 4.43, 17.82], [2.22, 6.65, 17.82], [2.22, 6.65, 20.03], [0.0, 4.43, 20.03], [0.0, 6.65, 22.25], [2.22, 4.43, 22.25], [2.22, 6.65, 22.25], [2.47, 6.99, 24.48], [0.0, 4.47, 24.27], [0.87, 5.87, 26.47], [-6.48, 8.12, 27.51], [2.61, 7.26, 26.8], [-2.22, 2.22, 6.77], [-0.01, 8.87, 6.88], [-4.43, 2.22, 8.97], [2.2, 8.87, 8.97], [-2.22, 2.22, 8.95], [-2.22, 2.21, 11.17], [-0.0, 8.87, 11.18], [0.0, 11.08, 13.38], [2.22, 8.87, 13.38], [-2.22, 2.22, 13.38], [-2.22, 2.22, 15.6], [0.0, 8.87, 15.6], [0.0, 11.08, 17.82], [2.22, 8.87, 17.82], [-2.22, 2.22, 17.82], [-2.22, 2.22, 20.03], [0.0, 8.87, 20.03], [0.0, 11.08, 22.25], [2.22, 8.87, 22.25], [-2.22, 2.22, 22.25], [-2.63, 2.28, 24.46], [0.09, 8.88, 24.06], [0.42, 9.13, 26.76], [-0.65, 0.37, 26.98], [-2.67, 2.51, 26.7], [-5.48, 3.16, 39.19], [-3.6, 11.5, 39.19], [-3.42, 9.55, 39.37], [-0.1, 10.65, 37.9], [-1.97, 9.74, 37.8], [-4.88, 9.35, 37.81], [-3.78, 11.57, 36.37], [-5.28, 3.09, 36.37], [-1.21, 8.44, 36.33], [-2.32, 11.76, 34.85], [-4.92, 9.37, 34.83], [-1.93, 9.72, 34.84], [-5.26, 3.06, 33.35], [-3.8, 11.59, 33.35], [-3.4, 9.55, 33.32], [-0.13, 10.63, 31.85], [-2.02, 9.76, 31.73], [-4.97, 9.44, 31.89], [-3.74, 11.69, 30.35], [-5.29, 3.05, 30.34], [-1.19, 8.47, 30.12], [-2.35, 11.97, 28.78], [-4.51, 9.31, 29.34], [-1.99, 9.98, 28.73], [-3.26, 7.59, 39.19], [-5.82, 7.07, 39.19], [-5.64, 5.11, 39.37], [-2.32, 6.22, 37.9], [-4.19, 5.31, 37.8], [-7.09, 4.92, 37.81], [-6.0, 7.14, 36.37], [-3.07, 7.52, 36.37], [-3.42, 4.0, 36.33], [-4.53, 7.33, 34.85], [-7.14, 4.94, 34.83], [-4.15, 5.29, 34.84], [-3.05, 7.51, 33.31], [-6.0, 7.15, 33.34], [-5.63, 5.11, 33.33], [-2.28, 6.21, 31.85], [-4.13, 5.27, 31.84], [-7.06, 4.9, 31.79], [-5.97, 7.14, 30.44], [-2.96, 7.48, 30.31], [-3.38, 3.91, 30.16], [-4.48, 7.38, 28.72], [-6.96, 5.06, 28.65], [-4.45, 5.42, 29.1], [-1.05, 0.95, 39.19], [0.83, 9.28, 39.19], [1.01, 7.33, 39.37], [-4.54, 12.87, 37.9], [2.46, 7.52, 37.8], [-0.45, 7.13, 37.81], [0.65, 9.35, 36.37], [-0.85, 0.87, 36.37], [-5.64, 10.65, 36.33], [2.12, 9.55, 34.85], [-0.49, 7.16, 34.83], [2.5, 7.5, 34.84], [-0.82, 0.86, 33.37], [0.61, 9.39, 33.35], [0.98, 7.35, 33.34], [-4.52, 12.89, 31.89], [2.45, 7.56, 31.84], [-0.45, 7.17, 31.79], [0.64, 9.35, 30.34], [-0.88, 0.83, 30.38], [-5.69, 10.77, 30.27], [2.13, 9.44, 28.85], [-0.32, 7.03, 28.8], [2.26, 7.47, 28.73], [1.17, 5.38, 39.19], [-1.38, 4.85, 39.19], [-1.2, 2.9, 39.37], [-6.75, 8.44, 37.9], [0.24, 3.09, 37.8], [-2.66, 2.7, 37.81], [-1.57, 4.92, 36.37], [1.37, 5.3, 36.37], [-7.86, 6.22, 36.33], [-0.1, 5.11, 34.85], [-2.7, 2.72, 34.83], [0.28, 3.07, 34.84], [1.35, 5.32, 33.33], [-1.56, 4.92, 33.32], [-1.21, 2.89, 33.33], [-6.77, 8.45, 31.87], [0.26, 3.07, 31.83], [-2.68, 2.69, 31.8], [-1.58, 4.89, 30.32], [1.36, 5.34, 30.4], [-7.8, 6.16, 30.25], [0.01, 5.06, 28.72], [-2.51, 2.55, 28.67], [-0.04, 3.13, 29.15]], "largest_force_eV_per_A": 0.07}, "notes_on_the_results": {"warnings": ["The joined cell has rearranged, moving an atom of Na in Na₃OCl by 2.2 Å, and another search could end elsewhere.", "The crystals have begun to react or mix, and the values include that. These atoms have lost at least half of their shortest bonds to their own crystal, and are bonded to the other: 1 Na of Na₃OCl (from O to Mo) and 1 Na of Na₃OCl (from O to C)."]}, "run_times": ["structure search with the learned potential PET-MAD and D3 (221 atoms): 748 s on 16 vCPUs (Intel Xeon).", "r²SCAN+rVV10 potentials and edges of a bulk crystal in our DFT code (5 atoms): 4 s on 16 vCPUs (AMD EPYC).", "HSE06 band edges of a bulk crystal in our DFT code (5 atoms): 7 s on 16 vCPUs (AMD EPYC).", "r²SCAN+rVV10 relaxation of a slab in our DFT code, 7 runs (96 to 221 atoms): 29 to 1,051 s each on 16 vCPUs (AMD EPYC, Intel Xeon).", "r²SCAN+rVV10 single point of a slab in our DFT code, 3 runs (221 atoms): 341 to 813 s each on 60 vCPUs (AMD EPYC, Intel Xeon).", "r²SCAN+rVV10 single point of a slab in our DFT code, 4 runs (96 to 125 atoms): 53 to 147 s each on 16 vCPUs (AMD EPYC)."]}